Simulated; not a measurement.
{"series": "Solutes and the host's own atoms diffusing along the Σ9 (114)[1-10] symmetric tilt boundary of Rh (fcc)", "what_changes": "the moving element", "about": "These values are gathered from the members' own records, and the series may have further members that aren't given here. A pair of members is compared in the methods that have both. The methods disagree on it if two put it in opposite orders, each by more than any stated margin, and it's otherwise too close to tell if one is within that margin. Signs are counted likewise. A percentage is null where the mean size is within the margin. Agreement between methods doesn't show that they're right.", "quantities": [{"quantity": "activation energy in the easiest direction, in eV", "methods_and_checks": [{"for": ["H", "B", "C", "N", "O", "F", "Mg", "Al", "Si", "P", "S", "Cl", "Ti", "Ni", "Cu", "Zn", "Mo", "Ru", "Rh's own atoms", "Ag", "Sn", "Ta", "W"], "about": "r²SCAN forms and saddles in the DFT code, from a learned potential's search, with the other methods as single points on those structures, scaled to their own lattices. They're at 0 K, with one defect in a small periodic cell. Each activation energy counts from the lowest state in its own cell, so a boundary that binds the mover can have a higher one than the crystal and still carry more. H, B, C, N and O were made to travel only as interstitials. This sort missed its lab check, of activation energies in metals. Differences between guests in one metal were off by 0.41 eV, or 148% of their measured size. Differences between metals' self-diffusion were off by 0.50 eV, or 54% of their measured size. Most guests' measurements are of the triple product, which includes segregation, and were compared with the route's top over the guest in the perfect crystal. The median of three of our higher-energy boundaries stood for a polycrystal. Each was taken in its easiest direction, though a real polycrystal needs the harder ones too."}, {"for": ["Mn", "Co"], "about": "r²SCAN forms and saddles in the DFT code, from a learned potential's search, with the other methods as single points on those structures, scaled to their own lattices. They're at 0 K, with one defect in a small periodic cell. Each activation energy counts from the lowest state in its own cell, so a boundary that binds the mover can have a higher one than the crystal and still carry more. H, B, C, N and O were made to travel only as interstitials. This sort missed its lab check, of activation energies in metals. Differences between guests in one metal were off by 0.41 eV, or 148% of their measured size. Differences between metals' self-diffusion were off by 0.50 eV, or 54% of their measured size. Most guests' measurements are of the triple product, which includes segregation, and were compared with the route's top over the guest in the perfect crystal. The median of three of our higher-energy boundaries stood for a polycrystal. Each was taken in its easiest direction, though a real polycrystal needs the harder ones too."}], "members": [{"member": "H", "r²SCAN": 0.14, "PBEsol": 0.21, "RPBE": 0.15}, {"member": "B", "r²SCAN": 0.89, "PBEsol": 0.99, "RPBE": 0.87}, {"member": "C", "r²SCAN": 0.78, "PBEsol": 0.91, "RPBE": 0.77}, {"member": "N", "r²SCAN": 1.08, "PBEsol": 1.03, "RPBE": 0.97}, {"member": "O", "r²SCAN": 1.03, "PBEsol": 1.0, "RPBE": 0.89}, {"member": "F", "r²SCAN": 0.99, "PBEsol": 1.12, "RPBE": 1.02}, {"member": "Mg", "r²SCAN": 2.47, "PBEsol": 2.8, "RPBE": 2.31}, {"member": "Al", "r²SCAN": 2.42, "PBEsol": 2.69, "RPBE": 2.24}, {"member": "Si", "r²SCAN": 1.98, "PBEsol": 2.33, "RPBE": 1.82}, {"member": "P", "r²SCAN": 1.11, "PBEsol": 1.32, "RPBE": 1.0}, {"member": "S", "r²SCAN": 1.01, "PBEsol": 1.15, "RPBE": 0.92}, {"member": "Cl", "r²SCAN": 1.76, "PBEsol": 1.8, "RPBE": 1.7}, {"member": "Ti", "note": "For Ti as an interstitial, or on a site beside an interstitial Rh atom, at the boundary: the host can rebuild around it into a structure that is 1.10 eV lower in r²SCAN, at the relaxations' settings. That was set aside, so its forms here are only metastable, and a route through rebuilt ones might have a lower top.", "r²SCAN": 2.54, "PBEsol": 2.94, "RPBE": 2.43}, {"member": "Mn", "r²SCAN": 2.66, "RPBE": 2.4}, {"member": "Co", "r²SCAN": 2.39, "PBEsol": 2.58, "RPBE": 2.18}, {"member": "Ni", "r²SCAN": 2.37, "PBEsol": 2.61, "RPBE": 2.19}, {"member": "Cu", "r²SCAN": 2.44, "PBEsol": 2.67, "RPBE": 2.25}, {"member": "Zn", "r²SCAN": 2.5, "PBEsol": 2.78, "RPBE": 2.37}, {"member": "Mo", "r²SCAN": 2.72, "PBEsol": 2.97, "RPBE": 2.5}, {"member": "Ru", "r²SCAN": 2.61, "PBEsol": 2.85, "RPBE": 2.4}, {"member": "Rh's own atoms", "r²SCAN": 2.21, "PBEsol": 2.48, "RPBE": 2.08}, {"member": "Ag", "note": "For Ag as an interstitial, or on a site beside an interstitial Rh atom, at the boundary: the host can rebuild around it into a structure that is 1.70 eV lower in r²SCAN, at the relaxations' settings. That was set aside, so its forms here are only metastable, and a route through rebuilt ones might have a lower top.", "r²SCAN": 2.44, "PBEsol": 2.81, "RPBE": 2.28}, {"member": "Sn", "note": "For Sn as an interstitial, or on a site beside an interstitial Rh atom, at the boundary: the host can rebuild around it into a structure that is 1.30 eV lower in r²SCAN, at the relaxations' settings. That was set aside, so its forms here are only metastable, and a route through rebuilt ones might have a lower top.", "r²SCAN": 2.42, "PBEsol": 2.74, "RPBE": 2.26}, {"member": "Ta", "r²SCAN": 2.96, "PBEsol": 3.31, "RPBE": 2.75}, {"member": "W", "r²SCAN": 2.81, "PBEsol": 3.12, "RPBE": 2.59}], "agreement": {"margin": 0.05, "RPBE against r²SCAN": {"on_each_member's_sign": {"agree": 25, "disagree": 0}, "on_each_pair's_order": {"agree": 266, "disagree": 0, "too_close_to_tell": 34}, "mean_difference": -0.136, "mean_absolute_difference_as_percent_of_the_mean_size": 7.1, "mean_absolute_difference_in_changes_between_members_as_percent_of_their_mean_size": 9.9}, "PBEsol against r²SCAN": {"on_each_member's_sign": {"agree": 24, "disagree": 0}, "on_each_pair's_order": {"agree": 242, "disagree": 3, "too_close_to_tell": 31}, "mean_difference": 0.214, "mean_absolute_difference_as_percent_of_the_mean_size": 11.5, "mean_absolute_difference_in_changes_between_members_as_percent_of_their_mean_size": 16.0}}}, {"quantity": "segregation energy of the lowest state, in eV (negative where it's bound)", "methods_and_checks": [{"for": ["H", "B", "C", "N", "O", "F", "Mg", "Al", "Si", "P", "S", "Cl", "Ti", "Ni", "Cu", "Zn", "Mo", "Ru", "Ag", "Sn", "Ta", "W"], "about": "r²SCAN forms and saddles in the DFT code, from a learned potential's search, with the other methods as single points on those structures, scaled to their own lattices. They're at 0 K, with one defect in a small periodic cell. Each activation energy counts from the lowest state in its own cell, so a boundary that binds the mover can have a higher one than the crystal and still carry more. H, B, C, N and O were made to travel only as interstitials. This sort missed its lab check, of activation energies in metals. Differences between guests in one metal were off by 0.41 eV, or 148% of their measured size. Differences between metals' self-diffusion were off by 0.50 eV, or 54% of their measured size. Most guests' measurements are of the triple product, which includes segregation, and were compared with the route's top over the guest in the perfect crystal. The median of three of our higher-energy boundaries stood for a polycrystal. Each was taken in its easiest direction, though a real polycrystal needs the harder ones too."}, {"for": ["Mn", "Co"], "about": "r²SCAN forms and saddles in the DFT code, from a learned potential's search, with the other methods as single points on those structures, scaled to their own lattices. They're at 0 K, with one defect in a small periodic cell. Each activation energy counts from the lowest state in its own cell, so a boundary that binds the mover can have a higher one than the crystal and still carry more. H, B, C, N and O were made to travel only as interstitials. This sort missed its lab check, of activation energies in metals. Differences between guests in one metal were off by 0.41 eV, or 148% of their measured size. Differences between metals' self-diffusion were off by 0.50 eV, or 54% of their measured size. Most guests' measurements are of the triple product, which includes segregation, and were compared with the route's top over the guest in the perfect crystal. The median of three of our higher-energy boundaries stood for a polycrystal. Each was taken in its easiest direction, though a real polycrystal needs the harder ones too."}], "members": [{"member": "H", "r²SCAN": -0.21, "PBEsol": -0.2, "RPBE": -0.17}, {"member": "B", "r²SCAN": -0.61, "PBEsol": -0.64, "RPBE": -0.52}, {"member": "C", "r²SCAN": -0.55, "PBEsol": -0.55, "RPBE": -0.45}, {"member": "N", "r²SCAN": -1.24, "PBEsol": -1.08, "RPBE": -1.08}, {"member": "O", "r²SCAN": -1.23, "PBEsol": -1.3, "RPBE": -1.13}, {"member": "F", "r²SCAN": -0.87, "PBEsol": -0.88, "RPBE": -0.77}, {"member": "Mg", "r²SCAN": -0.65, "PBEsol": -0.7, "RPBE": -0.63}, {"member": "Al", "r²SCAN": -0.18, "PBEsol": -0.19, "RPBE": -0.16}, {"member": "Si", "r²SCAN": -0.41, "PBEsol": -0.42, "RPBE": -0.4}, {"member": "P", "r²SCAN": -0.96, "PBEsol": -0.79, "RPBE": -0.89}, {"member": "S", "r²SCAN": -1.01, "PBEsol": -0.95, "RPBE": -0.86}, {"member": "Cl", "r²SCAN": -0.95, "PBEsol": -0.82, "RPBE": -0.86}, {"member": "Ti", "note": "For Ti as an interstitial, or on a site beside an interstitial Rh atom, at the boundary: the host can rebuild around it into a structure that is 1.10 eV lower in r²SCAN, at the relaxations' settings. That was set aside, so its forms here are only metastable, and a route through rebuilt ones might have a lower top.", "r²SCAN": -0.29, "PBEsol": -0.33, "RPBE": -0.27}, {"member": "Mn", "r²SCAN": -0.33, "RPBE": -0.19}, {"member": "Co", "r²SCAN": -0.18, "PBEsol": -0.19, "RPBE": -0.15}, {"member": "Ni", "r²SCAN": -0.21, "PBEsol": -0.26, "RPBE": -0.2}, {"member": "Cu", "r²SCAN": -0.25, "PBEsol": -0.26, "RPBE": -0.21}, {"member": "Zn", "r²SCAN": -0.27, "PBEsol": -0.28, "RPBE": -0.29}, {"member": "Mo", "r²SCAN": -0.21, "PBEsol": -0.21, "RPBE": -0.17}, {"member": "Ru", "note": "For Ru in place of Rh, with one Rh vacancy, in the perfect crystal: the final single point at its highest point in any direction is magnetic, which lowers it by 0.15 eV in r²SCAN, and it wasn't relaxed in that state.", "r²SCAN": -0.06, "PBEsol": -0.06, "RPBE": -0.04}, {"member": "Ag", "note": "For Ag as an interstitial, or on a site beside an interstitial Rh atom, at the boundary: the host can rebuild around it into a structure that is 1.70 eV lower in r²SCAN, at the relaxations' settings. That was set aside, so its forms here are only metastable, and a route through rebuilt ones might have a lower top.", "r²SCAN": -0.8, "PBEsol": -0.75, "RPBE": -0.74}, {"member": "Sn", "note": "For Sn as an interstitial, or on a site beside an interstitial Rh atom, at the boundary: the host can rebuild around it into a structure that is 1.30 eV lower in r²SCAN, at the relaxations' settings. That was set aside, so its forms here are only metastable, and a route through rebuilt ones might have a lower top.", "r²SCAN": -0.64, "PBEsol": -0.7, "RPBE": -0.6}, {"member": "Ta", "r²SCAN": -0.41, "PBEsol": -0.48, "RPBE": -0.36}, {"member": "W", "r²SCAN": -0.18, "PBEsol": -0.19, "RPBE": -0.14}], "agreement": {"margin": 0.05, "RPBE against r²SCAN": {"on_each_member's_sign": {"agree": 23, "disagree": 0, "too_close_to_tell": 1}, "on_each_pair's_order": {"agree": 235, "disagree": 1, "too_close_to_tell": 40}, "mean_difference": 0.0592, "mean_absolute_difference_as_percent_of_the_mean_size": 11.5, "mean_absolute_difference_in_changes_between_members_as_percent_of_their_mean_size": 13.1}, "PBEsol against r²SCAN": {"on_each_member's_sign": {"agree": 23, "disagree": 0}, "on_each_pair's_order": {"agree": 219, "disagree": 2, "too_close_to_tell": 32}, "mean_difference": 0.00609, "mean_absolute_difference_as_percent_of_the_mean_size": 8.2, "mean_absolute_difference_in_changes_between_members_as_percent_of_their_mean_size": 16.6}}}, {"quantity": "activation energy in the easiest direction less the perfect crystal's, in eV", "methods_and_checks": [{"for": ["H", "B", "C", "N", "O", "F", "Mg", "Al", "Si", "P", "S", "Cl", "Ti", "Ni", "Cu", "Zn", "Mo", "Ru", "Rh's own atoms", "Ag", "Sn", "Ta", "W"], "about": "r²SCAN forms and saddles in the DFT code, from a learned potential's search, with the other methods as single points on those structures, scaled to their own lattices. They're at 0 K, with one defect in a small periodic cell. Each activation energy counts from the lowest state in its own cell, so a boundary that binds the mover can have a higher one than the crystal and still carry more. H, B, C, N and O were made to travel only as interstitials. This sort missed its lab check, of activation energies in metals. Differences between guests in one metal were off by 0.41 eV, or 148% of their measured size. Differences between metals' self-diffusion were off by 0.50 eV, or 54% of their measured size. Most guests' measurements are of the triple product, which includes segregation, and were compared with the route's top over the guest in the perfect crystal. The median of three of our higher-energy boundaries stood for a polycrystal. Each was taken in its easiest direction, though a real polycrystal needs the harder ones too."}, {"for": ["Mn", "Co"], "about": "r²SCAN forms and saddles in the DFT code, from a learned potential's search, with the other methods as single points on those structures, scaled to their own lattices. They're at 0 K, with one defect in a small periodic cell. Each activation energy counts from the lowest state in its own cell, so a boundary that binds the mover can have a higher one than the crystal and still carry more. H, B, C, N and O were made to travel only as interstitials. This sort missed its lab check, of activation energies in metals. Differences between guests in one metal were off by 0.41 eV, or 148% of their measured size. Differences between metals' self-diffusion were off by 0.50 eV, or 54% of their measured size. Most guests' measurements are of the triple product, which includes segregation, and were compared with the route's top over the guest in the perfect crystal. The median of three of our higher-energy boundaries stood for a polycrystal. Each was taken in its easiest direction, though a real polycrystal needs the harder ones too."}], "members": [{"member": "H", "r²SCAN": -0.23, "PBEsol": -0.28, "RPBE": -0.22}, {"member": "B", "r²SCAN": -1.28, "PBEsol": -1.31, "RPBE": -1.17}, {"member": "C", "r²SCAN": -0.83, "PBEsol": -0.9, "RPBE": -0.77}, {"member": "N", "r²SCAN": -0.16, "PBEsol": -0.37, "RPBE": -0.17}, {"member": "O", "r²SCAN": -0.49, "PBEsol": -0.48, "RPBE": -0.44}, {"member": "F", "r²SCAN": -1.47, "PBEsol": -1.34, "RPBE": -1.31}, {"member": "Mg", "r²SCAN": -1.13, "PBEsol": -1.12, "RPBE": -1.0}, {"member": "Al", "r²SCAN": -1.05, "PBEsol": -1.13, "RPBE": -0.96}, {"member": "Si", "r²SCAN": -0.88, "PBEsol": -0.91, "RPBE": -0.79}, {"member": "P", "r²SCAN": -0.97, "PBEsol": -1.19, "RPBE": -0.89}, {"member": "S", "r²SCAN": -1.16, "PBEsol": -1.36, "RPBE": -1.15}, {"member": "Cl", "r²SCAN": -0.97, "PBEsol": -1.37, "RPBE": -0.9}, {"member": "Ti", "note": "For Ti as an interstitial, or on a site beside an interstitial Rh atom, at the boundary: the host can rebuild around it into a structure that is 1.10 eV lower in r²SCAN, at the relaxations' settings. That was set aside, so its forms here are only metastable, and a route through rebuilt ones might have a lower top.", "r²SCAN": -1.19, "PBEsol": -1.13, "RPBE": -1.03}, {"member": "Mn", "r²SCAN": -0.95, "RPBE": -0.94}, {"member": "Co", "r²SCAN": -1.05, "PBEsol": -1.21, "RPBE": -1.03}, {"member": "Ni", "r²SCAN": -1.06, "PBEsol": -1.16, "RPBE": -1.0}, {"member": "Cu", "r²SCAN": -1.0, "PBEsol": -1.12, "RPBE": -0.96}, {"member": "Zn", "r²SCAN": -0.98, "PBEsol": -1.03, "RPBE": -0.88}, {"member": "Mo", "r²SCAN": -1.21, "PBEsol": -1.26, "RPBE": -1.18}, {"member": "Ru", "note": "For Ru in place of Rh, with one Rh vacancy, in the perfect crystal: the final single point at its highest point in any direction is magnetic, which lowers it by 0.15 eV in r²SCAN, and it wasn't relaxed in that state.", "r²SCAN": -1.31, "PBEsol": -1.59, "RPBE": -1.35}, {"member": "Rh's own atoms", "r²SCAN": -1.49, "PBEsol": -1.59, "RPBE": -1.36}, {"member": "Ag", "note": "For Ag as an interstitial, or on a site beside an interstitial Rh atom, at the boundary: the host can rebuild around it into a structure that is 1.70 eV lower in r²SCAN, at the relaxations' settings. That was set aside, so its forms here are only metastable, and a route through rebuilt ones might have a lower top.", "r²SCAN": -1.01, "PBEsol": -1.01, "RPBE": -0.92}, {"member": "Sn", "note": "For Sn as an interstitial, or on a site beside an interstitial Rh atom, at the boundary: the host can rebuild around it into a structure that is 1.30 eV lower in r²SCAN, at the relaxations' settings. That was set aside, so its forms here are only metastable, and a route through rebuilt ones might have a lower top.", "r²SCAN": -1.0, "PBEsol": -1.01, "RPBE": -0.91}, {"member": "Ta", "r²SCAN": -0.75, "PBEsol": -0.75, "RPBE": -0.7}, {"member": "W", "r²SCAN": -1.36, "PBEsol": -1.31, "RPBE": -1.31}], "agreement": {"margin": 0.05, "RPBE against r²SCAN": {"on_each_member's_sign": {"agree": 25, "disagree": 0}, "on_each_pair's_order": {"agree": 245, "disagree": 0, "too_close_to_tell": 55}, "mean_difference": 0.0656, "mean_absolute_difference_as_percent_of_the_mean_size": 7.0, "mean_absolute_difference_in_changes_between_members_as_percent_of_their_mean_size": 16.8}, "PBEsol against r²SCAN": {"on_each_member's_sign": {"agree": 24, "disagree": 0}, "on_each_pair's_order": {"agree": 206, "disagree": 15, "too_close_to_tell": 55}, "mean_difference": -0.0792, "mean_absolute_difference_as_percent_of_the_mean_size": 10.1, "mean_absolute_difference_in_changes_between_members_as_percent_of_their_mean_size": 36.6}}}, {"quantity": "activation energy of that mover's dilute flux in the easiest direction less the perfect crystal's, in eV (with the segregation energy counted)", "methods_and_checks": [{"for": ["H", "B", "C", "N", "O", "F", "Mg", "Al", "Si", "P", "S", "Cl", "Ti", "Ni", "Cu", "Zn", "Mo", "Ru", "Ag", "Sn", "Ta", "W"], "about": "r²SCAN forms and saddles in the DFT code, from a learned potential's search, with the other methods as single points on those structures, scaled to their own lattices. They're at 0 K, with one defect in a small periodic cell. Each activation energy counts from the lowest state in its own cell, so a boundary that binds the mover can have a higher one than the crystal and still carry more. H, B, C, N and O were made to travel only as interstitials. This sort missed its lab check, of activation energies in metals. Differences between guests in one metal were off by 0.41 eV, or 148% of their measured size. Differences between metals' self-diffusion were off by 0.50 eV, or 54% of their measured size. Most guests' measurements are of the triple product, which includes segregation, and were compared with the route's top over the guest in the perfect crystal. The median of three of our higher-energy boundaries stood for a polycrystal. Each was taken in its easiest direction, though a real polycrystal needs the harder ones too."}, {"for": ["Mn", "Co"], "about": "r²SCAN forms and saddles in the DFT code, from a learned potential's search, with the other methods as single points on those structures, scaled to their own lattices. They're at 0 K, with one defect in a small periodic cell. Each activation energy counts from the lowest state in its own cell, so a boundary that binds the mover can have a higher one than the crystal and still carry more. H, B, C, N and O were made to travel only as interstitials. This sort missed its lab check, of activation energies in metals. Differences between guests in one metal were off by 0.41 eV, or 148% of their measured size. Differences between metals' self-diffusion were off by 0.50 eV, or 54% of their measured size. Most guests' measurements are of the triple product, which includes segregation, and were compared with the route's top over the guest in the perfect crystal. The median of three of our higher-energy boundaries stood for a polycrystal. Each was taken in its easiest direction, though a real polycrystal needs the harder ones too."}], "members": [{"member": "H", "r²SCAN": -0.44, "PBEsol": -0.47, "RPBE": -0.4}, {"member": "B", "r²SCAN": -1.89, "PBEsol": -1.96, "RPBE": -1.69}, {"member": "C", "r²SCAN": -1.38, "PBEsol": -1.46, "RPBE": -1.22}, {"member": "N", "r²SCAN": -1.4, "PBEsol": -1.45, "RPBE": -1.25}, {"member": "O", "r²SCAN": -1.73, "PBEsol": -1.78, "RPBE": -1.57}, {"member": "F", "r²SCAN": -2.33, "PBEsol": -2.22, "RPBE": -2.07}, {"member": "Mg", "r²SCAN": -1.78, "PBEsol": -1.82, "RPBE": -1.63}, {"member": "Al", "r²SCAN": -1.22, "PBEsol": -1.32, "RPBE": -1.12}, {"member": "Si", "r²SCAN": -1.28, "PBEsol": -1.33, "RPBE": -1.19}, {"member": "P", "r²SCAN": -1.93, "PBEsol": -1.99, "RPBE": -1.79}, {"member": "S", "r²SCAN": -2.17, "PBEsol": -2.31, "RPBE": -2.02}, {"member": "Cl", "r²SCAN": -1.92, "PBEsol": -2.19, "RPBE": -1.76}, {"member": "Ti", "note": "For Ti as an interstitial, or on a site beside an interstitial Rh atom, at the boundary: the host can rebuild around it into a structure that is 1.10 eV lower in r²SCAN, at the relaxations' settings. That was set aside, so its forms here are only metastable, and a route through rebuilt ones might have a lower top.", "r²SCAN": -1.48, "PBEsol": -1.46, "RPBE": -1.3}, {"member": "Mn", "r²SCAN": -1.29, "RPBE": -1.13}, {"member": "Co", "r²SCAN": -1.23, "PBEsol": -1.4, "RPBE": -1.18}, {"member": "Ni", "r²SCAN": -1.27, "PBEsol": -1.41, "RPBE": -1.21}, {"member": "Cu", "r²SCAN": -1.25, "PBEsol": -1.37, "RPBE": -1.17}, {"member": "Zn", "r²SCAN": -1.25, "PBEsol": -1.31, "RPBE": -1.16}, {"member": "Mo", "r²SCAN": -1.42, "PBEsol": -1.47, "RPBE": -1.36}, {"member": "Ru", "note": "For Ru in place of Rh, with one Rh vacancy, in the perfect crystal: the final single point at its highest point in any direction is magnetic, which lowers it by 0.15 eV in r²SCAN, and it wasn't relaxed in that state.", "r²SCAN": -1.36, "PBEsol": -1.64, "RPBE": -1.39}, {"member": "Ag", "note": "For Ag as an interstitial, or on a site beside an interstitial Rh atom, at the boundary: the host can rebuild around it into a structure that is 1.70 eV lower in r²SCAN, at the relaxations' settings. That was set aside, so its forms here are only metastable, and a route through rebuilt ones might have a lower top.", "r²SCAN": -1.81, "PBEsol": -1.75, "RPBE": -1.65}, {"member": "Sn", "note": "For Sn as an interstitial, or on a site beside an interstitial Rh atom, at the boundary: the host can rebuild around it into a structure that is 1.30 eV lower in r²SCAN, at the relaxations' settings. That was set aside, so its forms here are only metastable, and a route through rebuilt ones might have a lower top.", "r²SCAN": -1.64, "PBEsol": -1.7, "RPBE": -1.51}, {"member": "Ta", "r²SCAN": -1.16, "PBEsol": -1.23, "RPBE": -1.06}, {"member": "W", "r²SCAN": -1.54, "PBEsol": -1.5, "RPBE": -1.45}], "agreement": {"margin": 0.05, "RPBE against r²SCAN": {"on_each_member's_sign": {"agree": 24, "disagree": 0}, "on_each_pair's_order": {"agree": 235, "disagree": 2, "too_close_to_tell": 39}, "mean_difference": 0.12, "mean_absolute_difference_as_percent_of_the_mean_size": 8.2, "mean_absolute_difference_in_changes_between_members_as_percent_of_their_mean_size": 15.8}, "PBEsol against r²SCAN": {"on_each_member's_sign": {"agree": 23, "disagree": 0}, "on_each_pair's_order": {"agree": 210, "disagree": 4, "too_close_to_tell": 39}, "mean_difference": -0.0722, "mean_absolute_difference_as_percent_of_the_mean_size": 6.1, "mean_absolute_difference_in_changes_between_members_as_percent_of_their_mean_size": 22.2}}}]}